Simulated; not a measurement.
{"material": "amorphous Si₆₄La₂₉Ti₇ oxide", "family": "silicate, aluminate and oxynitride glasses", "design": {"Al": 0, "Mg": 0, "Sr": 0, "La": 29, "Y": 0, "Sc": 0, "Ta": 0, "Ti": 7, "nitrogen": 0}, "nominal_atomic_percent": {"Si": 22.42, "La": 10.16, "Ti": 2.45, "O": 64.97}, "method": "One small cell of this glass, which a learned potential quenched from the melt. r²SCAN in the DFT code relaxed the atoms without spin, in a cell whose volume the potential had set, and HSE06 was run on the result. A gap lies between a cell's highest filled and lowest empty levels at Γ, so tail and defect states count. The formation energy is from the elements' crystals and O₂ and N₂ molecules, with no correction. The quench is many orders of magnitude faster than any real melt's, and the glass has no hydrogen or pores, so a deposited film may be denser or lighter. This composition may crystallise or unmix when it is really melted.", "check_against_measurements": "None of these values has been checked against measurements.", "atoms_in_the_cell": {"La": 8, "O": 52, "Si": 18, "Ti": 2}, "shows_crystalline_order": false, "formation_energy_ev_per_atom": -3.178, "r2scan_gap_ev": 3.928, "hse06_gap_ev": 5.301, "relaxation": {"converged": true, "steps": 6, "energy_change_ev": -0.148, "largest_force_left_ev_per_angstrom": 0.057}, "structure_from_the_learned_potential": {"cubic_cell_side_angstrom": 10.595, "positions_angstrom": {"La": [[7.981, 6.178, 6.969], [3.521, 3.449, 1.319], [9.201, 1.137, 4.257], [5.93, 10.258, 2.041], [3.15, 6.968, 3.072], [8.344, 1.952, 7.884], [1.664, 10.407, 2.441], [4.924, 3.908, 8.011]], "O": [[1.696, 0.728, 8.8], [9.785, 7.026, 1.821], [5.553, 10.054, 6.98], [5.09, 8.097, 10.532], [7.889, 0.234, 6.002], [1.647, 8.297, 1.383], [7.112, 8.186, 5.867], [0.682, 0.153, 4.764], [0.892, 3.182, 8.084], [8.579, 7.827, 8.407], [8.975, 5.443, 10.415], [0.294, 4.593, 1.323], [3.139, 2.244, 7.144], [1.443, 2.183, 1.569], [5.537, 3.972, 3.618], [2.727, 8.448, 9.6], [4.836, 6.357, 4.68], [5.968, 9.724, 4.385], [0.267, 3.257, 3.613], [4.561, 10.392, 9.334], [7.262, 3.557, 0.7], [5.926, 1.798, 8.234], [7.041, 1.702, 3.632], [3.131, 0.04, 5.705], [1.364, 4.328, 5.746], [7.274, 5.993, 4.256], [2.105, 8.661, 4.372], [3.09, 2.937, 9.614], [3.662, 10.015, 1.088], [4.623, 1.765, 2.605], [10.028, 9.767, 2.475], [4.606, 5.871, 9.06], [9.106, 2.231, 9.942], [4.951, 1.991, 5.279], [2.509, 4.611, 3.292], [6.196, 4.554, 6.147], [0.372, 9.116, 9.622], [6.487, 5.982, 0.286], [2.491, 2.283, 4.544], [1.258, 9.352, 7.008], [0.736, 6.576, 10.269], [9.778, 0.007, 8.164], [5.21, 7.96, 2.69], [8.518, 8.891, 0.479], [9.332, 2.385, 1.908], [7.816, 8.471, 2.943], [9.809, 2.671, 6.138], [7.241, 10.317, 8.928], [7.202, 4.455, 8.761], [7.334, 0.918, 0.872], [9.887, 5.107, 7.162], [3.933, 5.831, 1.022]], "Si": [[6.674, 9.775, 5.847], [7.486, 4.846, 10.314], [8.223, 2.209, 0.672], [5.925, 5.157, 4.673], [0.713, 10.121, 8.328], [1.378, 8.052, 10.42], [1.696, 3.689, 4.312], [3.967, 9.249, 10.29], [2.152, 2.261, 8.496], [0.191, 3.119, 1.971], [9.108, 8.537, 1.951], [5.788, 0.194, 8.391], [5.591, 2.334, 3.788], [3.443, 1.599, 5.67], [0.167, 3.845, 6.766], [1.745, 9.771, 5.496], [4.968, 6.45, 10.507], [10.219, 5.937, 0.686]], "Ti": [[8.75, 9.283, 9.293], [6.435, 7.745, 3.992]]}}, "structure_relaxed_by_dft": {"cubic_cell_side_angstrom": 10.595, "positions_angstrom": {"La": [[7.98, 6.212, 6.977], [3.507, 3.474, 1.281], [9.199, 1.147, 4.276], [5.945, 10.262, 2.064], [3.18, 6.952, 3.115], [8.342, 1.973, 7.895], [1.639, 10.389, 2.442], [4.921, 3.93, 7.951]], "O": [[1.684, 0.725, 8.761], [9.8, 7.034, 1.823], [5.538, 10.044, 6.984], [5.1, 8.077, 10.55], [7.858, 0.262, 5.979], [1.643, 8.294, 1.393], [7.127, 8.206, 5.859], [0.673, 0.126, 4.769], [0.874, 3.158, 8.069], [8.537, 7.864, 8.451], [8.967, 5.449, 10.402], [0.297, 4.623, 1.324], [3.121, 2.264, 7.109], [1.435, 2.224, 1.556], [5.581, 3.992, 3.623], [2.748, 8.403, 9.615], [4.917, 6.369, 4.677], [5.924, 9.711, 4.394], [0.255, 3.297, 3.611], [4.559, 10.373, 9.344], [7.271, 3.528, 0.668], [5.915, 1.803, 8.235], [7.01, 1.683, 3.639], [3.12, 0.039, 5.686], [1.367, 4.324, 5.739], [7.344, 6.022, 4.292], [2.117, 8.641, 4.396], [3.102, 2.916, 9.575], [3.668, 10.011, 1.092], [4.613, 1.812, 2.581], [10.015, 9.77, 2.447], [4.581, 5.799, 9.128], [9.126, 2.209, 9.939], [4.924, 2.021, 5.263], [2.538, 4.591, 3.288], [6.257, 4.573, 6.149], [0.385, 9.134, 9.64], [6.484, 5.952, 0.328], [2.461, 2.272, 4.524], [1.261, 9.33, 7.011], [0.72, 6.592, 10.255], [9.766, 10.574, 8.134], [5.197, 7.991, 2.718], [8.521, 8.862, 0.466], [9.341, 2.402, 1.911], [7.824, 8.473, 2.948], [9.827, 2.629, 6.108], [7.233, 10.353, 8.94], [7.188, 4.47, 8.759], [7.389, 0.897, 0.928], [9.844, 5.046, 7.141], [3.94, 5.841, 1.079]], "Si": [[6.661, 9.781, 5.843], [7.478, 4.839, 10.314], [8.243, 2.194, 0.671], [6.01, 5.167, 4.668], [0.696, 10.114, 8.316], [1.388, 8.052, 10.427], [1.691, 3.683, 4.299], [3.974, 9.222, 10.309], [2.15, 2.253, 8.468], [0.184, 3.15, 1.976], [9.096, 8.531, 1.941], [5.774, 0.203, 8.387], [5.582, 2.356, 3.775], [3.415, 1.6, 5.646], [0.159, 3.818, 6.741], [1.741, 9.757, 5.499], [4.975, 6.43, 10.548], [10.205, 5.954, 0.674]], "Ti": [[8.728, 9.317, 9.305], [6.432, 7.75, 4.007]]}}, "run_times": ["a learned potential's quench at 7 K/ps in LAMMPS, 4 melts to a run, 4 runs (397 to 402 atoms): 3,410 to 3,526 s each on 4 vCPUs (AMD EPYC).", "a learned potential's quench of 6 small cells in LAMMPS (80 atoms): 192 s on 4 vCPUs (AMD EPYC).", "r²SCAN relaxation, 6 runs (80 atoms): 50 to 160 s each on 16 vCPUs (AMD EPYC, Intel Xeon).", "r²SCAN single point, 6 runs (80 atoms): 8 to 12 s each on 16 vCPUs (AMD EPYC, Intel Xeon).", "HSE06 single point, 6 runs (80 atoms): 18 to 43 s each on 16 vCPUs (AMD EPYC, Intel Xeon)."]}